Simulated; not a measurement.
{"material": "amorphous Si₆₀Sr₄₀ oxynitride with 28% N", "family": "silicate, aluminate and oxynitride glasses", "design": {"Al": 0, "Mg": 0, "Sr": 40, "La": 0, "Y": 0, "Sc": 0, "Ta": 0, "Ti": 0, "nitrogen": 28}, "nominal_atomic_percent": {"Si": 24.96, "Sr": 16.64, "O": 42.04, "N": 16.35}, "method": "One small cell of this glass, which a learned potential quenched from the melt. r²SCAN in the DFT code relaxed the atoms without spin, in a cell whose volume the potential had set, and HSE06 was run on the result. A gap lies between a cell's highest filled and lowest empty levels at Γ, so tail and defect states count. The formation energy is from the elements' crystals and O₂ and N₂ molecules, with no correction. The quench is many orders of magnitude faster than any real melt's, and the glass has no hydrogen or pores, so a deposited film may be denser or lighter. This composition may crystallise, unmix or lose nitrogen when it is really melted.", "check_against_measurements": "None of these values has been checked against measurements.", "atoms_in_the_cell": {"N": 14, "O": 35, "Si": 21, "Sr": 14}, "shows_crystalline_order": false, "formation_energy_ev_per_atom": -2.53, "r2scan_gap_ev": 3.138, "hse06_gap_ev": 4.002, "relaxation": {"converged": true, "steps": 8, "energy_change_ev": -0.165, "largest_force_left_ev_per_angstrom": 0.056}, "structure_from_the_learned_potential": {"cubic_cell_side_angstrom": 10.693, "positions_angstrom": {"N": [[0.874, 2.832, 6.501], [7.519, 4.485, 8.663], [6.813, 4.42, 3.454], [6.959, 7.914, 7.39], [9.176, 5.987, 3.423], [4.827, 8.57, 9.059], [2.456, 5.535, 6.782], [9.107, 3.326, 4.584], [9.529, 6.723, 8.196], [3.377, 9.677, 0.012], [2.578, 6.995, 9.344], [5.035, 5.879, 8.37], [4.278, 7.244, 0.985], [7.324, 6.889, 9.935]], "O": [[3.174, 3.45, 5.046], [6.868, 6.916, 4.747], [1.055, 0.557, 10.544], [8.63, 2.455, 7.225], [9.844, 10.014, 2.488], [3.583, 9.735, 4.536], [1.825, 0.255, 5.785], [10.402, 3.848, 2.189], [5.822, 4.934, 0.176], [3.254, 1.592, 0.939], [0.966, 8.944, 4.076], [8.399, 1.168, 0.237], [6.192, 2.127, 7.898], [8.771, 8.68, 5.505], [9.999, 4.215, 9.58], [8.879, 9.002, 9.377], [9.719, 4.571, 6.853], [6.919, 10.252, 1.909], [4.303, 4.985, 2.363], [1.76, 10.443, 2.169], [0.273, 0.519, 7.959], [2.999, 6.781, 4.424], [6.233, 2.163, 1.136], [6.321, 9.498, 5.184], [4.021, 0.549, 8.481], [1.915, 8.342, 6.304], [6.593, 6.639, 2.189], [6.59, 1.887, 4.472], [9.989, 1.184, 5.608], [6.01, 0.146, 10.156], [0.747, 4.747, 4.57], [6.844, 3.946, 6.044], [4.41, 7.512, 6.474], [2.995, 4.161, 9.147], [0.608, 8.05, 1.499]], "Si": [[9.985, 4.489, 3.624], [0.601, 9.296, 2.499], [7.239, 8.267, 5.72], [7.373, 3.311, 4.558], [2.413, 0.229, 0.696], [2.124, 9.508, 5.094], [5.212, 5.93, 1.415], [9.275, 5.066, 8.397], [3.201, 5.634, 8.525], [4.588, 10.176, 9.528], [8.205, 7.65, 8.701], [7.214, 3.278, 7.493], [0.639, 1.077, 6.508], [2.9, 7.033, 6.0], [6.904, 0.734, 0.783], [9.8, 3.01, 6.14], [1.861, 4.089, 5.743], [6.407, 5.611, 9.421], [7.489, 5.955, 3.484], [5.337, 7.526, 7.847], [3.679, 7.93, 10.263]], "Sr": [[4.74, 2.621, 9.831], [8.303, 0.432, 8.571], [0.724, 8.916, 9.114], [8.529, 8.225, 1.093], [4.593, 2.639, 2.809], [10.432, 1.475, 1.639], [4.787, 0.674, 6.129], [8.194, 3.924, 0.726], [2.064, 6.135, 2.242], [4.92, 5.223, 5.098], [5.086, 8.848, 2.945], [8.283, 0.047, 4.241], [10.325, 6.91, 5.748], [1.111, 2.655, 9.176]]}}, "structure_relaxed_by_dft": {"cubic_cell_side_angstrom": 10.693, "positions_angstrom": {"N": [[0.868, 2.839, 6.44], [7.556, 4.507, 8.689], [6.731, 4.398, 3.539], [6.983, 7.901, 7.385], [9.12, 5.975, 3.42], [4.844, 8.594, 9.065], [2.479, 5.565, 6.732], [9.08, 3.359, 4.61], [9.558, 6.742, 8.226], [3.291, 9.661, 10.642], [2.585, 6.986, 9.342], [5.034, 5.905, 8.362], [4.259, 7.248, 0.989], [7.314, 6.906, 9.941]], "O": [[3.158, 3.494, 4.984], [6.829, 6.969, 4.697], [1.071, 0.644, 10.549], [8.668, 2.467, 7.279], [9.843, 9.969, 2.472], [3.591, 9.809, 4.501], [1.738, 0.247, 5.666], [10.362, 3.818, 2.209], [5.81, 4.924, 0.136], [3.314, 1.549, 0.963], [1.017, 8.866, 3.982], [8.381, 1.123, 0.286], [6.26, 2.091, 7.996], [8.79, 8.661, 5.488], [10.03, 4.206, 9.575], [8.868, 9.009, 9.382], [9.732, 4.595, 6.857], [6.883, 10.249, 1.963], [4.268, 4.939, 2.271], [1.731, 10.456, 2.141], [0.315, 0.513, 7.92], [3.133, 6.828, 4.38], [6.261, 2.179, 1.199], [6.35, 9.52, 5.213], [4.021, 0.577, 8.491], [1.93, 8.36, 6.228], [6.578, 6.582, 2.165], [6.591, 1.861, 4.544], [9.92, 1.188, 5.616], [5.949, 0.162, 10.23], [0.743, 4.801, 4.531], [6.836, 3.908, 6.123], [4.413, 7.572, 6.489], [3.01, 4.142, 9.071], [0.64, 8.065, 1.393]], "Si": [[9.962, 4.501, 3.62], [0.605, 9.273, 2.437], [7.256, 8.272, 5.723], [7.342, 3.301, 4.624], [2.411, 0.241, 0.69], [2.124, 9.513, 5.005], [5.188, 5.913, 1.371], [9.318, 5.082, 8.409], [3.191, 5.639, 8.505], [4.558, 10.191, 9.542], [8.219, 7.647, 8.713], [7.244, 3.263, 7.566], [0.602, 1.068, 6.448], [2.933, 7.07, 5.955], [6.872, 0.727, 0.834], [9.79, 3.025, 6.156], [1.85, 4.118, 5.688], [6.412, 5.62, 9.406], [7.434, 5.925, 3.489], [5.357, 7.552, 7.86], [3.684, 7.933, 10.254]], "Sr": [[4.745, 2.621, 9.883], [8.363, 0.447, 8.608], [0.74, 8.858, 9.195], [8.452, 8.273, 1.088], [4.594, 2.638, 2.858], [10.435, 1.452, 1.664], [4.869, 0.605, 6.184], [8.182, 3.926, 0.698], [2.088, 6.149, 2.209], [4.934, 5.196, 5.259], [5.093, 8.712, 3.073], [8.264, 0.033, 4.208], [10.32, 6.894, 5.766], [1.131, 2.659, 9.114]]}}, "run_times": ["a learned potential's quench at 7 K/ps in LAMMPS, 4 melts to a run, 4 runs (401 to 404 atoms): 3,618 to 4,877 s each on 4 vCPUs (AMD EPYC).", "a learned potential's quench of 6 small cells in LAMMPS (84 atoms): 169 s on 4 vCPUs (Intel Xeon).", "r²SCAN relaxation, 6 runs (77 to 84 atoms): 27 to 101 s each on 16 vCPUs (AMD EPYC, Intel Xeon).", "r²SCAN single point, 6 runs (77 to 84 atoms): 6 to 11 s each on 16 vCPUs (AMD EPYC).", "HSE06 single point, 6 runs (77 to 84 atoms): 13 to 27 s each on 16 vCPUs (AMD EPYC)."]}